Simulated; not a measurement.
{"series": "Wet etching by OH⁻, with 3 further water molecules: SiF–OSi(OH)₃, with F or OSi(OH)₃ on the centre", "what_changes": "the number of OSi(OH)₃ groups on the centre", "about": "These values are gathered from the members' own records, and the series may have further members that aren't given here. A pair of members is compared in the methods that have both. The methods disagree on it if two put it in opposite orders, each by more than any stated margin, and it's otherwise too close to tell if one is within that margin. Signs are counted likewise. A percentage is null where the mean size is within the margin. Agreement between methods doesn't show that they're right.", "quantities": [{"quantity": "the free-energy barrier at 25 °C, in kJ/mol, as the largest rise from the separate reactants, their complex or an intermediate", "methods_and_checks": ["Each cluster is a free molecule, whose name gives the bond that breaks after a dash, or as atoms 1 and 2 of its SMILES, and one step's rate isn't a film's etch rate. The functionals' values are def2-TZVPD single points by PySCF 2.15.1, in SMD water unless another continuum is named, on B3LYP-D4's structures, which a learned potential proposed, and with B3LYP-D4's vibrations. Any CCSD(T) is Psi4 1.11's DLPNO, with MP2's correction to the basis limit and ωB97M-V's solvation. The separate reactants are the cluster alone, and the etchant with its waters, each at 1 mol/L but for water, which is pure. Every method's barrier is along the path whose top is the lowest found by ωB97M-V, though it may start from a minimum beside that path, and every method's highest free energy is on that same path, which needn't be the lowest by the other methods. These calculations missed their check against measurements. ωB97M-V's barriers are 13 kJ/mol (17%) off on average for molecules in water, and order 49 of 53 clearly different pairs rightly, but its differences are about as far off as the measured ones are large. Against films' etch rates it's 27 kJ/mol (30%) off for Si, Ge and their compounds, and 44 (54%) too low for metals' oxides. It orders only 24 of 35 clear pairs of films rightly, and wrongly makes nitride faster than silica in dilute HF, and Ge slower than Si in H₂O₂.", "Water's own path also runs in such a bath, so a barrier above water's doesn't mean that this etchant slows the step."], "members": [{"member": "SiF₃–OSi(OH)₃", "note": "Associative. Its record lists a doubt.", "ωB97M-V": 69.9, "PBE0-D3(BJ)": 68.9, "r²SCAN-D4": 58.2, "LC-ωPBE-D3(BJ)": 64.9, "CCSD(T)": 84.6, "ωB97M-V in C-PCM": 77.0}, {"member": "Si(OSi(OH)₃)F₂–OSi(OH)₃", "note": "Associative.", "ωB97M-V": 51.1, "PBE0-D3(BJ)": 49.1, "r²SCAN-D4": 47.0, "LC-ωPBE-D3(BJ)": 53.4, "ωB97M-V in C-PCM": 47.6}, {"member": "Si(OSi(OH)₃)₂F–OSi(OH)₃", "note": "Associative. Its record lists a doubt.", "ωB97M-V": 54.8, "PBE0-D3(BJ)": 64.5, "r²SCAN-D4": 60.3, "LC-ωPBE-D3(BJ)": 56.9, "ωB97M-V in C-PCM": 57.0}], "agreement": {"margin": 4.0, "all methods": {"on_each_member's_sign": {"agree": 3, "disagree": 0}, "on_each_pair's_order": {"agree": 1, "disagree": 0, "too_close_to_tell": 2}}, "PBE0-D3(BJ) against ωB97M-V": {"on_each_member's_sign": {"agree": 3, "disagree": 0}, "on_each_pair's_order": {"agree": 2, "disagree": 0, "too_close_to_tell": 1}, "mean_difference": 2.23, "mean_absolute_difference_as_percent_of_the_mean_size": 7.2, "mean_absolute_difference_in_changes_between_members_as_percent_of_their_mean_size": 62.2}, "r²SCAN-D4 against ωB97M-V": {"on_each_member's_sign": {"agree": 3, "disagree": 0}, "on_each_pair's_order": {"agree": 1, "disagree": 0, "too_close_to_tell": 2}, "mean_difference": -3.43, "mean_absolute_difference_as_percent_of_the_mean_size": 12.1, "mean_absolute_difference_in_changes_between_members_as_percent_of_their_mean_size": 91.5}, "LC-ωPBE-D3(BJ) against ωB97M-V": {"on_each_member's_sign": {"agree": 3, "disagree": 0}, "on_each_pair's_order": {"agree": 2, "disagree": 0, "too_close_to_tell": 1}, "mean_difference": -0.2, "mean_absolute_difference_as_percent_of_the_mean_size": 5.3, "mean_absolute_difference_in_changes_between_members_as_percent_of_their_mean_size": 38.8}, "ωB97M-V in C-PCM against ωB97M-V": {"on_each_member's_sign": {"agree": 3, "disagree": 0}, "on_each_pair's_order": {"agree": 2, "disagree": 0, "too_close_to_tell": 1}, "mean_difference": 1.93, "mean_absolute_difference_as_percent_of_the_mean_size": 7.3, "mean_absolute_difference_in_changes_between_members_as_percent_of_their_mean_size": 56.4}}}, {"quantity": "the path's highest free energy above the separate reactants at 25 °C, in kJ/mol", "methods_and_checks": ["Each cluster is a free molecule, whose name gives the bond that breaks after a dash, or as atoms 1 and 2 of its SMILES, and one step's rate isn't a film's etch rate. The functionals' values are def2-TZVPD single points by PySCF 2.15.1, in SMD water unless another continuum is named, on B3LYP-D4's structures, which a learned potential proposed, and with B3LYP-D4's vibrations. Any CCSD(T) is Psi4 1.11's DLPNO, with MP2's correction to the basis limit and ωB97M-V's solvation. The separate reactants are the cluster alone, and the etchant with its waters, each at 1 mol/L but for water, which is pure. Every method's barrier is along the path whose top is the lowest found by ωB97M-V, though it may start from a minimum beside that path, and every method's highest free energy is on that same path, which needn't be the lowest by the other methods. These calculations missed their check against measurements. ωB97M-V's barriers are 13 kJ/mol (17%) off on average for molecules in water, and order 49 of 53 clearly different pairs rightly, but its differences are about as far off as the measured ones are large. Against films' etch rates it's 27 kJ/mol (30%) off for Si, Ge and their compounds, and 44 (54%) too low for metals' oxides. It orders only 24 of 35 clear pairs of films rightly, and wrongly makes nitride faster than silica in dilute HF, and Ge slower than Si in H₂O₂.", "Water's own path also runs in such a bath, so a barrier above water's doesn't mean that this etchant slows the step."], "members": [{"member": "SiF₃–OSi(OH)₃", "ωB97M-V": -19.4, "PBE0-D3(BJ)": -14.4, "r²SCAN-D4": -21.7, "LC-ωPBE-D3(BJ)": -13.8, "CCSD(T)": 1.2, "ωB97M-V in C-PCM": -17.0}, {"member": "Si(OSi(OH)₃)F₂–OSi(OH)₃", "ωB97M-V": -15.8, "PBE0-D3(BJ)": -11.8, "r²SCAN-D4": -19.9, "LC-ωPBE-D3(BJ)": -7.5, "ωB97M-V in C-PCM": -20.6}, {"member": "Si(OSi(OH)₃)₂F–OSi(OH)₃", "ωB97M-V": 3.8, "PBE0-D3(BJ)": 6.7, "r²SCAN-D4": -1.8, "LC-ωPBE-D3(BJ)": 9.6, "ωB97M-V in C-PCM": -0.8}], "agreement": {"margin": 4.0, "all methods": {"on_each_member's_sign": {"agree": 1, "disagree": 0, "too_close_to_tell": 2}, "on_each_pair's_order": {"agree": 2, "disagree": 0, "too_close_to_tell": 1}}, "PBE0-D3(BJ) against ωB97M-V": {"on_each_member's_sign": {"agree": 2, "disagree": 0, "too_close_to_tell": 1}, "on_each_pair's_order": {"agree": 2, "disagree": 0, "too_close_to_tell": 1}, "mean_difference": 3.97, "mean_absolute_difference_as_percent_of_the_mean_size": 30.5, "mean_absolute_difference_in_changes_between_members_as_percent_of_their_mean_size": 9.1}, "r²SCAN-D4 against ωB97M-V": {"on_each_member's_sign": {"agree": 2, "disagree": 0, "too_close_to_tell": 1}, "on_each_pair's_order": {"agree": 2, "disagree": 0, "too_close_to_tell": 1}, "mean_difference": -4.0, "mean_absolute_difference_as_percent_of_the_mean_size": 30.8, "mean_absolute_difference_in_changes_between_members_as_percent_of_their_mean_size": 14.2}, "LC-ωPBE-D3(BJ) against ωB97M-V": {"on_each_member's_sign": {"agree": 2, "disagree": 0, "too_close_to_tell": 1}, "on_each_pair's_order": {"agree": 2, "disagree": 0, "too_close_to_tell": 1}, "mean_difference": 6.57, "mean_absolute_difference_as_percent_of_the_mean_size": 50.5, "mean_absolute_difference_in_changes_between_members_as_percent_of_their_mean_size": 11.6}, "ωB97M-V in C-PCM against ωB97M-V": {"on_each_member's_sign": {"agree": 2, "disagree": 0, "too_close_to_tell": 1}, "on_each_pair's_order": {"agree": 2, "disagree": 0, "too_close_to_tell": 1}, "mean_difference": -2.33, "mean_absolute_difference_as_percent_of_the_mean_size": 30.3, "mean_absolute_difference_in_changes_between_members_as_percent_of_their_mean_size": 31.0}}}]}